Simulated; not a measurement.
{"formula": "Sr5Cr2N7", "space_group": "P-1", "property": "effective masses", "method": {"name": "r²SCAN without spin–orbit coupling or phonons, as the bare bands' conductivity masses, averaged over each edge's carriers at 300 K", "program": "The DFT code and BoltzTraP2 26.3.1"}, "notes": ["A carrier's mass is the harmonic mean over directions.", "The distance to the next band is the least at one k-point, among the states within 0.1 eV of the edge.", "A density-of-states mass gives the effective density of states at 300 K, and can lie under the conductivity mass where a band isn't parabolic.", "Values are capped at 50 mₑ. A heavier mass is only rough, and the interpolation's noise can make it far too light.", "Coordinates of k are in the reciprocal axes of the conventional cell.", "The remaining notes are on the crystal's structure and ground state.", "The gap in r²SCAN is typically 20 to 30% too narrow, by our tests."], "caution": "Some of these results are doubtful; see the notes after them.", "values": {"electron_mass_mₑ": 2.3, "electron_masses_by_direction_mₑ": {"at 8° from the normal to the ac plane": 1.5, "at 8° from [10−1]": 2.7, "at 19° from [101]": 4.1}, "electron_density_of_states_mass_mₑ": 2.4, "effective_density_of_conduction_states_at_300_K_per_cm3": 9.4e+19, "conduction_bottom_at": "zone-boundary point k = (0.5, 0, 0.5)", "distance_to_the_next_conduction_band_eV": 0.24, "hole_mass_mₑ": 31, "hole_masses_by_direction_mₑ": {"at 11° from b": 14, "at 12° from the normal to the ab plane": 46, "at 4° from a": "over 50"}, "hole_density_of_states_mass_mₑ": 14, "effective_density_of_valence_states_at_300_K_per_cm3": 1.3e+21, "valence_top_at": "zone-boundary point k = (0, 0, 0.5)", "distance_to_the_next_valence_band_eV": 0.75}, "structure": {"cell": {"a": 6.292, "b": 8.905, "c": 9.024, "alpha": 65.31, "beta": 82.45, "gamma": 90.24}, "sites": [["Sr", "2i", 0.0954, 0.2131, 0.4173], ["Sr", "2i", 0.2118, 0.413, 0.6521], ["Sr", "2i", 0.228, 0.0112, 0.078], ["Sr", "2i", 0.3552, 0.5866, 0.165], ["Sr", "2i", 0.3864, 0.8415, 0.7327], ["Cr", "2i", 0.0731, 0.3656, 0.0237], ["Cr", "2i", 0.3812, 0.7847, 0.406], ["N", "2i", 0.0591, 0.558, 0.8302], ["N", "2i", 0.0797, 0.7924, 0.9798], ["N", "2i", 0.161, 0.673, 0.3948], ["N", "2i", 0.273, 0.9474, 0.4441], ["N", "2i", 0.3236, 0.3101, 0.0724], ["N", "2i", 0.4491, 0.1435, 0.782], ["N", "2i", 0.4793, 0.3375, 0.4348]], "relaxed_in": "r²SCAN", "starting_structure": "a guess, made by putting other elements into another crystal's structure, and relaxing or resizing it with learned potentials"}, "ground_state": {"method": "r²SCAN", "program": "dft", "energy_above_hull_meV_per_atom": 0, "magnetic_order": "none"}, "notes_on_the_results": {"notes": ["The valence band comes within 0.02 eV of its top at the zone-boundary point k = (0.5, 0, 0.5) too.", "Holes, whose edge lies at the zone-boundary point k = (0, 0, 0.5): 13.8 mₑ at 11° from b, 45.6 at 12° from the normal to the ab plane and 350 at 4° from a, with a harmonic mean of 30.9. Their band comes within 0.02 eV of that edge at the zone-boundary point k = (0.5, 0, 0.5), where the gap counts as direct. Their density-of-states mass, with all bands and valleys, is 14.2 mₑ. At the edge's own wavevector, the next band lies 0.97 eV lower. Among the states within 0.1 eV of the edge, that vertical distance falls to about 0.75 eV.", "The gap of these bands, 1.11 eV, is well under HSE06's with spin–orbit coupling, 2.16, but HSE06 can overstate the gaps of such compounds, so either may be the nearer."], "on_the_method": {"known_error": "We have no test on bands as narrow as its holes', whose masses depend strongly on the functional, and whose real carriers often hop as small polarons."}}, "run_times": {"this_property": ["r²SCAN single point with band energies, 5 runs (28 atoms, 36 k-points): from 31 s (bands at 124 k-points) to 56 s (bands at 320 k-points) on 16 vCPUs (AMD EPYC), summing to 3.5 min.", "BoltzTraP2, band interpolation and Boltzmann transport (28 atoms, 4 bands, 455 irreducible k-points): 7 s on 4 vCPUs (AMD EPYC).", "Together these used 56 vCPU-minutes."]}}